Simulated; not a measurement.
{"formula": "Sr3GaRhO6", "space_group": "R-3c", "property": "phonon spectrum", "method": {"name": "harmonic phonons by finite displacements in r²SCAN", "program": "The DFT code for the forces and phonopy 4.13 for the interpolation, with our own scripts for the force constants and sums", "known_error": "In our tests of r²SCAN on insulators without moments, the highest optical frequency at Γ, without any longitudinal shift, was typically 1.3% from the measured one (91 crystals) and the entropy at 298 K 1.2% (62), with nine in ten within about 6 and 4%, but one soft polar mode was 30% too low."}, "notes": ["The force constants are from frozen waves at 4 distinct wavevectors, on a superlattice that is at least 13 Å across.", "The LO–TO splitting is from Born charges and ε∞ found by perturbation theory with r²SCAN.", "The optical frequencies at Γ are without the shift of the longitudinal modes.", "The sums over the modes are given whether or not the crystal survives to each temperature, and leave out anharmonicity and thermal expansion.", "An instability between the calculated wavevectors could be missed, as could a weak one to a uniform strain.", "The Debye temperature is that of a Debye spectrum with the same mean frequency, and can lie far from the usual one, which rests on the sound waves.", "The dispersion's lines are in the reciprocal axes of the conventional cell, and run from Γ up to the wave that doubles the primitive cell. A point with * is interpolated, which is least sure for the lowest branches, and can make a real mode imaginary. At ζ = 0 the longitudinal modes have their shift for that direction.", "Wavevectors q are in the reciprocal axes of the conventional cell.", "The remaining notes are on the crystal's structure and ground state.", "In our tests on compounds of Rh, Ir, Pd, Pt or Au with oxygen or a halogen, the gap in r²SCAN was typically 30 to 50% narrower than HSE06's, which may itself be too wide."], "values": {"has_imaginary_modes": false, "highest_frequency_cm-1": 640, "optical_frequencies_at_gamma_cm-1": [111, 113, 113, 119, 120, 120, 124, 124, 130, 130, 151, 151, 164, 168, 168, 175, 175, 183, 187, 187, 188, 188, 195, 195, 206, 206, 228, 228, 246, 254, 270, 273, 273, 275, 276, 276, 288, 336, 336, 368, 368, 372, 399, 399, 400, 400, 412, 412, 436, 460, 514, 515, 520, 520, 555, 565, 565, 570, 570, 598, 598, 603, 626], "highest_longitudinal_frequency_at_gamma_cm-1": 640, "frequencies_at_zone_boundary_cm-1": {"q = (1/2, 0, 1/2)": [74, 74, 87, 87, 113, 113, 119, 119, 127, 127, 140, 140, 142, 142, 153, 153, 157, 157, 159, 159, 169, 169, 177, 177, 192, 192, 204, 204, 216, 216, 229, 229, 250, 250, 283, 283, 294, 294, 309, 309, 339, 339, 372, 372, 385, 385, 398, 398, 415, 415, 422, 422, 494, 494, 532, 532, 537, 537, 561, 561, 588, 588, 614, 614, 618, 618], "q = (0, 1/2, 1)": [74, 80, 91, 102, 107, 107, 114, 114, 116, 120, 130, 132, 133, 144, 144, 149, 153, 156, 159, 168, 171, 174, 187, 191, 192, 200, 208, 214, 218, 223, 224, 236, 236, 249, 270, 272, 279, 288, 293, 302, 345, 346, 368, 370, 373, 386, 405, 415, 419, 419, 426, 444, 464, 503, 520, 526, 539, 554, 558, 575, 591, 598, 600, 604, 619, 631], "q = (0, 0, 3/2)": [99, 99, 99, 99, 118, 118, 124, 124, 124, 124, 130, 130, 130, 130, 148, 148, 159, 159, 171, 171, 171, 171, 189, 189, 189, 189, 191, 191, 203, 203, 212, 212, 212, 212, 289, 289, 303, 303, 328, 328, 328, 328, 376, 376, 376, 376, 409, 409, 416, 416, 416, 416, 490, 490, 546, 546, 546, 546, 563, 563, 601, 601, 601, 601, 621, 621]}, "dispersion_cm-1": {"(ζ, 0, 0)": {"ζ = 0": [0, 0, 0, 111, 113, 113, 119, 120, 120, 124, 124, 130, 130, 151, 151, 164, 168, 168, 175, 175, 183, 187, 188, 188, 195, 195, 206, 206, 228, 228, 246, 251, 254, 270, 273, 273, 275, 276, 276, 288, 336, 368, 368, 369, 372, 399, 399, 400, 401, 412, 428, 436, 460, 514, 515, 520, 522, 555, 565, 565, 570, 598, 598, 603, 626, 640], "ζ = 3/4*": [73, 89, 92, 95, 98, 107, 111, 116, 121, 124, 130, 130, 135, 141, 144, 151, 152, 160, 161, 173, 175, 177, 188, 189, 193, 194, 196, 209, 213, 218, 225, 234, 247, 250, 252, 279, 279, 293, 295, 306, 344, 350, 363, 365, 392, 394, 402, 406, 413, 421, 424, 444, 462, 504, 527, 527, 535, 555, 555, 580, 590, 594, 601, 605, 618, 630], "ζ = 3/2": [74, 80, 91, 102, 107, 107, 114, 114, 116, 120, 130, 132, 133, 144, 144, 149, 153, 156, 159, 168, 171, 174, 187, 191, 192, 200, 208, 214, 218, 223, 224, 236, 236, 249, 270, 272, 279, 288, 293, 302, 345, 346, 368, 370, 373, 386, 405, 415, 419, 419, 426, 444, 464, 503, 520, 526, 539, 554, 558, 575, 591, 598, 600, 604, 619, 631]}, "(ζ, ζ, 0)": {"ζ = 0": [0, 0, 0, 111, 113, 113, 119, 120, 120, 124, 124, 130, 130, 151, 151, 164, 168, 168, 175, 175, 183, 187, 188, 188, 195, 195, 206, 206, 228, 228, 246, 251, 254, 270, 273, 273, 275, 276, 276, 288, 336, 368, 368, 369, 372, 399, 399, 400, 401, 412, 428, 436, 460, 514, 515, 520, 522, 555, 565, 565, 570, 598, 598, 603, 626, 640], "ζ = 1/3*": [58, 77, 95, 105, 107, 113, 115, 116, 122, 126, 128, 128, 136, 141, 143, 148, 151, 154, 159, 161, 174, 177, 189, 190, 195, 200, 208, 212, 221, 224, 234, 236, 246, 248, 263, 271, 282, 290, 295, 301, 341, 352, 365, 373, 377, 387, 401, 406, 413, 422, 425, 442, 463, 507, 521, 525, 533, 557, 558, 573, 580, 599, 599, 603, 624, 633], "ζ = 1/2": [74, 80, 91, 102, 107, 107, 114, 114, 116, 120, 130, 132, 133, 144, 144, 149, 153, 156, 159, 168, 171, 174, 187, 191, 192, 200, 208, 214, 218, 223, 224, 236, 236, 249, 270, 272, 279, 288, 293, 302, 345, 346, 368, 370, 373, 386, 405, 415, 419, 419, 426, 444, 464, 503, 520, 526, 539, 554, 558, 575, 591, 598, 600, 604, 619, 631]}, "(0, 0, ζ)": {"ζ = 0": [0, 0, 0, 111, 113, 113, 120, 120, 124, 124, 124, 130, 137, 151, 151, 164, 168, 168, 175, 175, 183, 187, 187, 188, 188, 195, 195, 206, 206, 228, 228, 246, 254, 272, 273, 273, 276, 276, 288, 336, 336, 345, 368, 368, 372, 399, 399, 400, 400, 412, 412, 460, 462, 514, 520, 520, 555, 565, 565, 570, 570, 598, 598, 603, 611, 626], "ζ = 3/4*": [63, 63, 93, 93, 110, 111, 111, 113, 123, 123, 126, 134, 134, 134, 149, 159, 159, 159, 174, 174, 178, 178, 187, 187, 189, 189, 192, 196, 212, 212, 216, 221, 261, 261, 278, 285, 286, 286, 289, 309, 333, 333, 372, 372, 397, 397, 403, 403, 419, 419, 421, 426, 481, 498, 530, 530, 537, 545, 545, 587, 587, 602, 606, 606, 609, 625], "ζ = 3/2": [99, 99, 99, 99, 118, 118, 124, 124, 124, 124, 130, 130, 130, 130, 148, 148, 159, 159, 171, 171, 171, 171, 189, 189, 189, 189, 191, 191, 203, 203, 212, 212, 212, 212, 289, 289, 303, 303, 328, 328, 328, 328, 376, 376, 376, 376, 409, 409, 416, 416, 416, 416, 490, 490, 546, 546, 546, 546, 563, 563, 601, 601, 601, 601, 621, 621]}}, "density_of_states": {"bin_width_cm-1": 40, "percent_of_modes": [0, 2, 10, 16, 12, 10, 4, 7, 3, 7, 8, 1, 2, 7, 5, 6]}, "mean_frequency_cm-1": 299, "mean_frequency_by_element_cm-1": {"Sr": 148, "Ga": 203, "Rh": 269, "O": 395}, "debye_temperature_of_the_mean_frequency_K": 573, "widest_gap_cm-1": 0, "zero_point_energy_meV_per_atom": 55.6, "vibrational_free_energy_meV_per_atom": {"50 K": 55, "100 K": 54, "200 K": 43, "298 K": 23, "600 K": -74, "1000 K": -260}, "vibrational_entropy_J_per_K_mol_atoms": {"50 K": 1.3, "100 K": 5.8, "200 K": 15.1, "298 K": 22.6, "600 K": 38.2, "1000 K": 50.6}, "isochoric_heat_capacity_J_per_K_mol_atoms": {"50 K": 3.5, "100 K": 9.7, "200 K": 17.1, "298 K": 20.5, "600 K": 23.6, "1000 K": 24.4}, "isochoric_specific_heat_at_298_K_J_per_g_K": 0.424, "mean_on_site_force_constant_N_per_m": {"Sr": 127, "Ga": 195, "Rh": 580, "O": 169}, "rms_displacement_along_one_axis_at_298_K_Å": {"Sr": 0.075, "Ga": 0.068, "Rh": 0.055, "O": 0.087}, "rms_displacement_along_one_axis_at_0_K_Å": {"Sr": 0.038, "Ga": 0.037, "Rh": 0.029, "O": 0.058}, "rms_displacement_by_axis_at_298_K_Å": {"Sr": {"c": 0.08, "perpendicular to c": 0.072}, "Ga": {"c": 0.063, "perpendicular to c": 0.071}, "Rh": {"c": 0.052, "perpendicular to c": 0.057}, "O": {"c": 0.089, "perpendicular to c": 0.085}}}, "structure": {"cell": {"a": 9.548, "c": 11.073}, "sites": [["Sr", "18e", 0.3707, 0, 0.25], ["Ga", "6a", 0, 0, 0.25], ["Rh", "6b", 0, 0, 0], ["O", "36f", 0.0196, 0.1681, 0.3765]], "relaxed_in": "r²SCAN", "starting_structure": "a guess, made by putting other elements into another crystal's structure, and relaxing or resizing it with learned potentials"}, "ground_state": {"method": "r²SCAN", "program": "dft", "energy_above_hull_meV_per_atom": 0, "magnetic_order": "none"}, "notes_on_the_results": {"notes": ["The zone's boundary is listed only where a wave doubles the cell. The softest mode there has 55% of its kinetic energy on Sr, 16% on O, 15% on Rh and 14% on Ga, and moves the atoms mostly perpendicular to c.", "The spectrum has no gap wider than 6 cm⁻¹."]}, "run_times": {"this_property": ["r²SCAN single point (22 atoms, 4×4×4 k-mesh): 16 s on 4 vCPUs (AMD EPYC).", "r²SCAN single point, 56 runs: from 12 s (22 atoms, 4×4×4 k-mesh) to 38 s (44 atoms, 32 k-points) on 16 vCPUs (AMD EPYC), summing to 25 min.", "r²SCAN DFPT permittivity and Born charges with their ground state (22 atoms, 54 k-points, further k-points of its own for the field's response): 20 s on 16 vCPUs (AMD EPYC).", "phonopy, phonon spectrum and thermal properties from given force constants (22 atoms): 4 s on 4 vCPUs (AMD EPYC).", "phonopy, phonon density of states from given force constants (22 atoms): 3 s on 4 vCPUs (AMD EPYC).", "phonopy, phonon dispersion from given force constants (22 atoms): 2 s on 4 vCPUs (AMD EPYC).", "Together these used 6.7 vCPU-hours."]}}